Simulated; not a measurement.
{"property": "local vibrational modes of a defect", "host": "4H-SiC", "formula": "SiC", "defect": "Ga on a site of Si paired with Mg on a site of Si", "symbol": "Ga_Si–Mg_Si", "charge": "-1", "space_group_of_the_host": "P6_3mc", "series": ["Local modes of Mg on a site of Si paired with another defect, in 4H-SiC", "Local modes of Ga_Si–Mg_Si in 4H-SiC, by charge", "Local modes of Ga_Si–Mg_Si(-1) across hosts"], "method": "Every value is calculated by DFT, and not measured, in the plane-wave PAW program VASP 6.6.1, and is in the meta-GGA r²SCAN unless it's under another method's name. The cell has 96 sites, on the lattice of r²SCAN in our DFT code, with one mean-value k-point, a cutoff of 500 eV and the PAW files C_GW_new, Ga_d_GW, Mg and Si. Its charge has a uniform background, and its forces no correction for that. Each run began with a rough one in PBEsol, from neutral atoms, whose mismatch in charge can set off a BRMIX warning there. The form and spin that it starts from were the lowest at this charge in HSE06, in a search of many sites, shapes and spins in our DFT code, on an earlier build, in which this charge is stable for some Fermi levels. That leaves out states whose carrier spreads into the host's bands. Such a search misses a lower form in about 4% of cases. r²SCAN relaxed that start, and moved the light atom (Mg#1) by ±0.02 Å along three axes. The other force constants began as the perfect supercell's in r²SCAN, with guessed springs for new bonds. Those that a local mode needs were then calculated, by further moves along it, until at least 95% of it lay along calculated moves. That analysis is by our own code. To compare methods, the screened hybrid HSE06 and the GGAs PBEsol and RPBE were each set to relax the defect in that cell, and to move it there along the highest of those modes, up to three (only the highest of a degenerate set), allowing for a small change in their shape. All keep that one lattice. Each method's own would change its values. There is no dispersion term, spin–orbit coupling, temperature or zero-point expansion of the lattice.", "lab_check": "For modes of heavier atoms, r²SCAN passed a check against 45 measured lines in semiconductors, with none in an oxide. It found no mode for one. Its harmonic values of the rest were 2.0% off on average and 9% at worst, and its changes between defects in one host were 8% off, with the right sign in 269 of the 270 that were over 3%. HSE06 was about 2% off, and PBEsol and RPBE 3 to 4% too low. Over both H and heavier atoms, 45 isotope shifts were 4.6% off. Most of the measured lines were read in abstracts, reviews and tables, and no mode in a gap of the host's bands was among them.", "known_error": "In 95 defects in oxides, nitrides and other crystals with wide gaps, a cell of about twice this size changed local modes by 0.5% on average and 2.6% at most, but for one that relaxed otherwise. A 2×2×2 k-mesh changed those of about 120 defects by 0.2% on average and 3% at most. Harder PAW files at 950 eV changed 115 defects' modes by 0.5% on average and 7% at most. Moving every atom changed three defects' by at most 0.2%. A mode near a band's edge can count as local in one cell and not in another, and one can be missed if it's weakly localised, above all in a gap, or if it lies mostly on a displaced neighbour. Under 1,000 cm⁻¹ HSE06's values, which come from its forces, are now and then rough. ", "definitions": "A local mode here lies outside the perfect crystal's phonon bands (over 1% above their top, or in a gap and 2.5% clear of them), and has at least 30% of its kinetic energy on the light atoms and their neighbours. The defect's other atoms may have modes of their own, which are given apart, and only where they were calculated and lie over 2% above the bands. The point group is that of the atoms within about 3 Å of the defect, to 0.05 Å. Modes that it makes degenerate are given as one, at their mean, since the cell's shape and its k-points can split them, and can lower the point group too. Wavenumbers are harmonic unless they're called anharmonic, and are for each element's commonest isotope. Whether a mode shows in infrared absorption or Raman scattering isn't calculated. A light atom's force constants and own wavenumbers are with every other atom held, along its three principal axes, and aren't lines of a spectrum. Its quartiles are those of the wavenumbers among which its kinetic energy along that axis is shared once all atoms move. Inside the host's bands these are rough, since they rest mostly on the perfect crystal's force constants, and are no sharp lines. A small v is a vacancy.", "notes": ["In the search another spin lay within about 0.1 eV, so its spin is undecided."], "structure_in_r²SCAN": {"shape": "One Mg lies on a 4-fold site of Si, with 4 C at 2.05 to 2.13 Å. One Ga lies on a 4-fold site of Si, with 4 C at 1.97 to 2.00 Å. Those two atoms are 3.06 Å apart.", "point_group": "Cs", "atoms_Å": {"Mg#1": "0.000 0.000 0.000", "C#2": "-1.680 0.984 -0.653", "C#3": "0.026 -2.031 -0.530", "C#4": "0.040 -0.021 2.102", "C#5": "1.763 1.003 -0.650", "Ga#6": "0.021 -1.780 -2.485", "Si#7": "1.561 2.690 0.063", "Si#8": "0.024 1.754 2.588", "Si#9": "1.575 0.914 -2.499", "C#10": "0.017 0.110 -3.112", "Si#11": "3.124 -0.018 0.062"}, "largest_force_left_eV/Å": 0.006}, "electrons_in_r²SCAN": {"net_spin_μB": 2, "moments_in_the_atoms'_spheres_μB": {"Mg#1": 0.05, "C#2": 0.06, "C#3": 0.33, "C#4": 0.1, "C#5": 0.28}, "least_gap_within_one_spin_at_the_k_point_eV": 0.29, "energies_of_other_net_spins_above_it_unrelaxed_eV": {"0 μB, with every electron paired (opposed spins weren't tried, and may lie lower)": 0.21, "4 μB": 2.98}}, "top_of_the_host's_phonon_bands_in_r²SCAN": "956 cm⁻¹, from the force constants of a perfect cell of 160 sites. Those lack the long-range field of the longest longitudinal optical waves, which may lie higher, or in a gap. Without that field a gap among the optical bands can also close, and a mode in it then isn't listed.", "local_modes": [{"r²SCAN_wavenumber_cm⁻¹": 705, "degeneracy": 1, "lies": "in the gap between the host's phonon bands, from 627 to 740 cm⁻¹", "motion": "It's mostly a motion of other atoms, with under a tenth of its kinetic energy on Mg#1.", "shares_of_its_kinetic_energy": {"C#2": 0.41, "C#10": 0.19, "Mg#1": 0.05}, "moves_for_a_longest_of_1": {"Mg#1": "0.20 -0.12 0.08", "C#2": "-0.82 0.46 -0.33", "C#3": "-0.03 0.03 0.14", "C#5": "-0.12 -0.02 0.04", "Ga#6": "0.02 0.06 -0.02", "Si#9": "0.03 0.06 -0.03", "C#10": "-0.04 -0.59 0.34", "Si#11": "0.05 -0.01 0.01"}, "changes_of_bonds_with_those_moves": {"Mg#1–C#2": 1.25, "Mg#1–C#3": -0.16, "Mg#1–C#4": -0.1, "Mg#1–C#5": -0.2}, "isotopes_in_r²SCAN": [{"change": "²⁶Mg in place of ²⁴Mg at Mg#1", "wavenumber_cm⁻¹": 704, "shift_cm⁻¹": -1.4}, {"change": "¹³C in place of ¹²C at C#2", "wavenumber_cm⁻¹": 691, "shift_cm⁻¹": -14.7}], "by_method_cm⁻¹": {"r²SCAN": 705, "HSE06": 710, "PBEsol": 680, "RPBE": 688}, "methods'_range_as_%_of_their_mean": 4.3}, {"r²SCAN_wavenumber_cm⁻¹": 687, "degeneracy": 1, "lies": "in the gap between the host's phonon bands, from 627 to 740 cm⁻¹", "motion": "It's mostly a motion of other atoms, with under a tenth of its kinetic energy on Mg#1.", "shares_of_its_kinetic_energy": {"C#4": 0.6, "Si#8": 0.07, "Mg#1": 0.03}, "moves_for_a_longest_of_1": {"Mg#1": "-0.03 0.02 -0.17", "C#3": "0.01 -0.07 -0.07", "C#4": "-0.07 0.04 1.00", "C#5": "0.06 0.02 0.00", "Si#8": "0.01 -0.18 -0.14", "C#10": "0.00 -0.06 0.03"}, "changes_of_bonds_with_those_moves": {"Mg#1–C#4": 1.16}, "isotopes_in_r²SCAN": [{"change": "²⁶Mg in place of ²⁴Mg at Mg#1", "wavenumber_cm⁻¹": 686, "shift_cm⁻¹": -0.9}, {"change": "¹³C in place of ¹²C at C#4", "wavenumber_cm⁻¹": 671, "shift_cm⁻¹": -16.0}], "by_method_cm⁻¹": {"r²SCAN": 687, "HSE06": 690, "PBEsol": 665, "RPBE": 674}, "methods'_range_as_%_of_their_mean": 3.6}, {"r²SCAN_wavenumber_cm⁻¹": 650, "degeneracy": 1, "lies": "in the gap between the host's phonon bands, from 627 to 740 cm⁻¹", "motion": "It's mostly a motion of other atoms, with under a tenth of its kinetic energy on Mg#1.", "shares_of_its_kinetic_energy": {"C#5": 0.61, "Si#9": 0.09, "Si#7": 0.06, "Si#11": 0.06, "Mg#1": 0.04, "C#10": 0.02}, "moves_for_a_longest_of_1": {"Mg#1": "-0.14 -0.09 0.06", "C#3": "0.01 0.02 0.07", "C#5": "0.81 0.46 -0.37", "Si#7": "-0.06 -0.20 -0.04", "Si#9": "-0.08 -0.04 0.23", "C#10": "-0.02 -0.13 0.14", "Si#11": "-0.20 0.04 -0.03"}, "changes_of_bonds_with_those_moves": {"Mg#1–C#3": -0.1, "Mg#1–C#5": 1.17}, "isotopes_in_r²SCAN": [{"change": "²⁶Mg in place of ²⁴Mg at Mg#1", "wavenumber_cm⁻¹": 649, "shift_cm⁻¹": -0.9}, {"change": "¹³C in place of ¹²C at C#5", "no_value": "It then mixes with other modes, or no longer counts as local."}], "by_method_cm⁻¹": {"r²SCAN": 650, "HSE06": 639, "PBEsol": 648, "RPBE": 652}, "methods'_range_as_%_of_their_mean": 2.1}], "light_atoms_in_r²SCAN": [{"atom": "Mg#1", "neighbours_Å": {"C#2": 2.054, "C#3": 2.1, "C#4": 2.102, "C#5": 2.13}, "principal_axes": [{"axis": "-0.71 0.69 -0.16", "force_constant_eV/Å²": 13.4, "own_wavenumber_cm⁻¹": 389, "quartiles_cm⁻¹": [250, 300, 420]}, {"axis": "0.69 0.73 0.07", "force_constant_eV/Å²": 10.6, "own_wavenumber_cm⁻¹": 347, "quartiles_cm⁻¹": [250, 290, 370]}, {"axis": "-0.16 0.06 0.99", "force_constant_eV/Å²": 9.63, "own_wavenumber_cm⁻¹": 330, "quartiles_cm⁻¹": [210, 270, 370]}]}], "bonds_by_method_Å": {"mean from Mg#1 to C#2, C#3, C#4 and C#5": {"r²SCAN": 2.097, "HSE06": 2.104, "PBEsol": 2.095, "RPBE": 2.094}}, "host_crystal": {"primitive_cell_Å": ["3.0779 0.0000 0.0000", "-1.5390 2.6655 0.0000", "0.0000 0.0000 10.0772"], "supercell_matrices": {"96 sites": [[4, 2, 0], [-2, 2, 0], [1, 2, 1]]}}, "run_times": ["r²SCAN relaxation, force constants and local modes, in VASP, in the small cell (96 atoms): 7,025 s on 16 vCPUs (AMD EPYC).", "HSE06 relaxation and displacements, in VASP, in the small cell (96 atoms): 2,918 s on 32 vCPUs (AMD EPYC).", "PBEsol relaxation and displacements, in VASP, in the small cell (96 atoms): 843 s on 16 vCPUs (Intel Xeon).", "RPBE relaxation and displacements, in VASP, in the small cell (96 atoms): 742 s on 16 vCPUs (AMD EPYC).", "r²SCAN single point at another spin, in VASP, in the small cell, 2 runs (96 atoms): 99 to 140 s each on 16 vCPUs (AMD EPYC)."]}